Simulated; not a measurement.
{"formula": "YIrF7", "space_group": "P2_1/c", "property": "surface energy and band edges", "of": {"face": "(0 0 1)", "termination": "F, with 2 F (out of IrF2) at 0.39 Å, Ir (out of IrF2) at 1.34 Å and 2 F at 2.35 Å beneath it as cut"}, "method": {"name": "r²SCAN on a slab", "program": "dft"}, "notes": ["The cut isn't flat, but goes round some atoms.", "The cut breaks 12.4 Y–F (2.23 to 2.41 Å) bonds per nm², for the two new faces together.", "The slab is bare and stoichiometric. A learned potential (PET-OMat) chose its cut and starting positions, from which r²SCAN relaxed it, with its middle held.", "The values leave out spin–orbit coupling.", "The remaining notes are on the crystal's structure and ground state.", "With spin–orbit coupling a gap in r²SCAN is usually too narrow, so it needn't be nearer the real one than the gap without.", "The magnetic orders were compared without spin–orbit coupling, which is strong on Ir, and can change which is lowest.", "r²SCAN can choose the wrong magnetic order, or give one to a crystal that really has none."], "caution": "The crystal's structure or ground state is in some doubt; see the notes after the results.", "values": {"surface_energy_J_per_m2": null, "ionisation_energy_eV": null, "electron_affinity_eV": null}, "structure": {"cell": {"a": 8.79, "b": 5.517, "c": 11.79, "beta": 117.02}, "sites": [["Y", "4e", 0.1874, 0.2351, 0.2656], ["Ir", "4e", 0.2722, 0.7437, 0.0437], ["F", "4e", 0.028, 0.7437, 0.9503], ["F", "4e", 0.0296, 0.5885, 0.7302], ["F", "4e", 0.2527, 0.5538, 0.1736], ["F", "4e", 0.2728, 0.0377, 0.1389], ["F", "4e", 0.2795, 0.0578, 0.4551], ["F", "4e", 0.293, 0.5633, 0.416], ["F", "4e", 0.4835, 0.2377, 0.3586]], "relaxed_in": "r²SCAN", "starting_structure": "a guess, made by putting other elements into another crystal's structure, and relaxing or resizing it with learned potentials", "slab": {"atoms": 72, "thickness_A": 21.0, "surface_cell": {"a": 5.52, "b": 8.79, "gamma": 90.0}}}, "ground_state": {"method": "r²SCAN", "program": "dft", "energy_above_hull_meV_per_atom": 0, "magnetic_order": "antiferromagnetic", "kind_of_order_is_decided_in_this_method": false}, "notes_on_the_results": {"notes": ["The slab, or the cell that it's set against, may not have kept the crystal's state of spins and orbitals, since the slab has under a quarter of that cell's gap. More than 3.5 Å below the face, neighbouring atoms move 0.6 Å against each other as the slab relaxes, so it may no longer be a piece of this crystal. So its figures are unreliable, and none is given as a value.", "The remaining notes are on the crystal's structure and ground state.", "The magnetic order is undecided, since the lowest states are too close to rank with confidence.", "The gap depends on the order: in r²SCAN and on the same k-points, another state, with a net moment of 1.0 μB per formula unit, has a gap that is 0.15 eV narrower.", "The ground state's band edges weren't searched for again with spin–orbit coupling, so its gap with that may be too wide.", "Without a U, the gap in r²SCAN of a compound with moments on an open d shell can be several times too narrow."], "on_the_method": {"known_error": "None applies, since it gives no value."}}, "run_times": {"this_property": ["The learned potential PET-OMat, first guess at the structure, which DFT may not use (36 atoms): 15 s on 4 vCPUs (Intel Xeon).", "The learned potential PET-OMat, screening and relaxations of candidate slabs, 4 runs: from 2.5 min (at most 96 atoms, 1 face) to 15 min (at most 200 atoms, 8 faces) on 16 vCPUs, summing to 27 min.", "r²SCAN relaxation in a fixed cell, 7 runs (spin-polarised, cell with vacuum): from 2.2 min (72 atoms, 8 k-points, 6 steps) to 12 min (72 atoms, 35 k-points, 7 steps) on 16 vCPUs (Intel Xeon), summing to 44 min.", "r²SCAN single point, 11 runs (spin-polarised): from 56 s (36 atoms, 90 k-points) to 16 min (72 atoms, 70 k-points, cell with vacuum) on 16 vCPUs (Intel Xeon), summing to 63 min.", "r²SCAN single point with band energies, 5 runs (spin-polarised): from 30 s (36 atoms, 18 k-points, bands at 1 k-point) to 25 min (108 atoms, 18 k-points, bands at 22 k-points, cell with vacuum) on 16 vCPUs (Intel Xeon), summing to 51 min.", "HSE06 single point with band energies (36 atoms, 18 k-points, bands at 4 k-points, spin-polarised): 3.2 min on 32 vCPUs (Intel Xeon).", "HSE06 single point, 2 runs (72 atoms, 6 k-points, spin-polarised, cell with vacuum): 7.4 to 15 min each on 16 vCPUs.", "Together these used 57 vCPU-hours.", "These runs were for 3 cuts of its faces together."]}}